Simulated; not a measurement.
{"series": "Local modes of Be_C–H_i in diamond, by charge", "what_changes": "the charge", "about": "These values are gathered from the members' own records, and the series may have further members that aren't given here. A pair of members is compared in the methods that have both. The methods disagree on it if two put it in opposite orders, each by more than any stated margin, and it's otherwise too close to tell if one is within that margin. Signs are counted likewise. A percentage is null where the mean size is within the margin. Agreement between methods doesn't show that they're right.", "quantities": [{"quantity": "the harmonic wavenumber of the highest local vibrational mode of the defect's light atoms and their neighbours, in cm⁻¹", "methods_and_checks": ["Plane-wave PAW DFT in VASP, by finite displacements, in cells of 64 to 224 sites. Each method relaxes the defect itself, on one fixed lattice. A mode counts as local only outside the host's phonon bands, so a defect with none may still vibrate faster than one whose mode lies in a gap between them. Another method's value is for the mode that is highest in r²SCAN, though it may not be that method's own highest. It's r²SCAN's value times their ratio, which may be from a smaller cell or fewer k-points. A small v is a vacancy. For modes of H, r²SCAN passed a check against 43 measured lines, mostly stretches, in Si, Ge, III–V and II–VI compounds and oxides. Taking the anharmonic fundamental where one is given, it was 3.3% off on average and 12% at worst, and its changes between defects in one host were 15% off, with the right sign in all 61 that were over 3%. Ten of those stretches have only a harmonic value, which was 5% too high on average. With the same anharmonic shifts, HSE06 was about 4% off (mostly too high), PBEsol 6% (mostly too low) and RPBE 3%."], "members": [{"member": "-1", "note": "In r²SCAN it lies 112% above the host's phonon bands. The light atom with the largest share is H (93%), which is nearest to C at 1.12 Å and Be at 1.22 Å.", "r²SCAN": 2855.0, "HSE06": 2866.0, "PBEsol": 2694.0, "RPBE": 2737.0}, {"member": "0", "note": "In r²SCAN it lies 116% above the host's phonon bands. The light atom with the largest share is H (94%), which is nearest to C at 1.10 Å and Be at 1.24 Å. It's sensitive to the cell's size.", "r²SCAN": 2918.0, "PBEsol": 2628.0, "RPBE": 2747.0}], "agreement": {"margin": 10.0, "all methods": {"on_each_member's_sign": {"agree": 2, "disagree": 0}, "on_each_pair's_order": {"agree": 0, "disagree": 1}}, "PBEsol against r²SCAN": {"on_each_member's_sign": {"agree": 2, "disagree": 0}, "on_each_pair's_order": {"agree": 0, "disagree": 1}, "mean_difference": -226.0, "mean_absolute_difference_as_percent_of_the_mean_size": 7.8, "mean_absolute_difference_in_changes_between_members_as_percent_of_their_mean_size": 204.8}, "RPBE against r²SCAN": {"on_each_member's_sign": {"agree": 2, "disagree": 0}, "on_each_pair's_order": {"agree": 0, "disagree": 0, "too_close_to_tell": 1}, "mean_difference": -144.0, "mean_absolute_difference_as_percent_of_the_mean_size": 5.0, "mean_absolute_difference_in_changes_between_members_as_percent_of_their_mean_size": 84.1}}}]}